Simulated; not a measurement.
{"property": "local vibrational modes of a defect", "host": "β-Si₃N₄", "formula": "Si3N4", "defect": "an interstitial N", "symbol": "N_i", "charge": "0", "space_group_of_the_host": "P6_3/m", "series": ["Local modes of an interstitial atom in β-Si₃N₄", "Local modes of N_i in β-Si₃N₄, by charge", "Local modes of N_i(0) across hosts"], "method": "Every value is calculated by DFT, and not measured, in the plane-wave PAW program VASP 6.6.1, and is in the meta-GGA r²SCAN unless it's under another method's name. The cell has 84 sites, on the lattice of r²SCAN in our DFT code, with one mean-value k-point, a cutoff of 500 eV and the PAW files N_GW_new and Si. Each run began with a rough one in PBEsol. The form and spin that it starts from were the lowest at this charge in HSE06, in a search of many sites, shapes and spins in our DFT code, in which this charge is stable for some Fermi levels. That leaves out states whose carrier spreads into the host's bands. Such a search misses a lower form in about 4% of cases. r²SCAN relaxed that start, and moved the light atom (N#1) by ±0.02 Å along three axes. The other force constants began as the perfect supercell's in r²SCAN, with guessed springs for new bonds. Those that a local mode needs were then calculated, by further moves along it, until at least 95% of it lay along calculated moves. That analysis is by our own code. To compare methods, the screened hybrid HSE06 and the GGAs PBEsol and RPBE were each set to relax the defect in that cell, and to move it there along the highest of those modes, up to three (only the highest of a degenerate set), allowing for a small change in their shape. All keep that one lattice. Each method's own would change its values. There is no dispersion term, spin–orbit coupling, temperature or zero-point expansion of the lattice.", "lab_check": "For modes of heavier atoms, r²SCAN passed a check against 45 measured lines in semiconductors, with none in an oxide. It found no mode for one. Its harmonic values of the rest were 2.0% off on average and 9% at worst, and its changes between defects in one host were 8% off, with the right sign in 269 of the 270 that were over 3%. HSE06 was about 2% off, and PBEsol and RPBE 3 to 4% too low. Over both H and heavier atoms, 45 isotope shifts were 4.6% off. Most of the measured lines were read in abstracts, reviews and tables, and no mode in a gap of the host's bands was among them.", "known_error": "In 95 defects in oxides, nitrides and other crystals with wide gaps, a cell of about twice this size changed local modes by 0.5% on average and 2.6% at most, but for one that relaxed otherwise. A 2×2×2 k-mesh changed those of about 120 defects by 0.2% on average and 3% at most. Harder PAW files at 950 eV changed 115 defects' modes by 0.5% on average and 7% at most. Moving every atom changed three defects' by at most 0.2%. A mode near a band's edge can count as local in one cell and not in another, and one can be missed if it's weakly localised, above all in a gap, or if it lies mostly on a displaced neighbour. Under 1,000 cm⁻¹ HSE06's values, which come from its forces, are now and then rough. ", "definitions": "A local mode here lies outside the perfect crystal's phonon bands (over 1% above their top, or in a gap and 2.5% clear of them), and has at least 30% of its kinetic energy on the light atoms and their neighbours. The defect's other atoms may have modes of their own, which are given apart, and only where they were calculated and lie over 2% above the bands. The point group is that of the atoms within about 3 Å of the defect, to 0.05 Å. Modes that it makes degenerate are given as one, at their mean, since the cell's shape and its k-points can split them, and can lower the point group too. Wavenumbers are harmonic unless they're called anharmonic, and are for each element's commonest isotope. Whether a mode shows in infrared absorption or Raman scattering isn't calculated. A light atom's force constants and own wavenumbers are with every other atom held, along its three principal axes, and aren't lines of a spectrum. Its quartiles are those of the wavenumbers among which its kinetic energy along that axis is shared once all atoms move. Inside the host's bands these are rough, since they rest mostly on the perfect crystal's force constants, and are no sharp lines. A small v is a vacancy.", "structure_in_r²SCAN": {"shape": "One N lies 0.79 Å from a 3-fold site of N, with 1 N at 1.32 Å and 2 Si at 1.68 to 1.82 Å. Of the host's other atoms, these have drawn apart: Si–N from 1.73 to 2.73 Å.", "point_group": "C1, but within 0.15 Å of Cs", "atoms_Å": {"N#1": "0.000 0.000 0.000", "N#2": "0.556 -1.193 0.022", "Si#3": "0.677 1.537 -0.005", "Si#4": "-1.185 -1.381 -0.005"}, "largest_force_left_eV/Å": 0.006}, "electrons_in_r²SCAN": {"net_spin_μB": 1, "moments_in_the_atoms'_spheres_μB": {"N#1": 0.33, "N#2": 0.29}, "least_gap_within_one_spin_at_the_k_point_eV": 2.16, "energies_of_other_net_spins_above_it_unrelaxed_eV": {"3 μB": 5.14}}, "top_of_the_host's_phonon_bands_in_r²SCAN": "1121 cm⁻¹, from the force constants of a perfect cell of 168 sites. Those lack the long-range field of the longest longitudinal optical waves, which may lie higher, or in a gap. Without that field a gap among the optical bands can also close, and a mode in it then isn't listed.", "local_modes": [{"r²SCAN_wavenumber_cm⁻¹": 1536, "degeneracy": 1, "lies": "37% above the host's phonon bands", "motion": "It mainly stretches N#2–N#1.", "shares_of_its_kinetic_energy": {"N#1": 0.51, "N#2": 0.46}, "moves_for_a_longest_of_1": {"N#1": "-0.16 0.99 -0.01", "N#2": "0.56 -0.77 0.01", "Si#3": "-0.06 -0.09 0.00", "Si#4": "-0.07 -0.03 0.00"}, "changes_of_bonds_with_those_moves": {"N#1–N#2": 1.89, "N#1–Si#3": -0.95, "N#1–Si#4": 0.71}, "direction_of_N#1's_move": "89° from the c axis", "isotopes_in_r²SCAN": [{"change": "¹⁵N in place of ¹⁴N at N#1", "wavenumber_cm⁻¹": 1510, "shift_cm⁻¹": -26.0}, {"change": "¹⁵N in place of ¹⁴N at N#2", "wavenumber_cm⁻¹": 1512, "shift_cm⁻¹": -23.4}], "by_method_cm⁻¹": {"r²SCAN": 1536, "HSE06": 1600, "PBEsol": 1512, "RPBE": 1493}, "methods'_range_as_%_of_their_mean": 7.0}, {"r²SCAN_wavenumber_cm⁻¹": 824, "degeneracy": 1, "lies": "in the gap between the host's phonon bands, from 735 to 854 cm⁻¹", "motion": "N#1 moves to and fro between Si#3 and Si#4, lengthening one distance as it shortens the other: an asymmetric stretch.", "shares_of_its_kinetic_energy": {"N#2": 0.34, "N#1": 0.25, "Si#4": 0.14, "Si#3": 0.07}, "moves_for_a_longest_of_1": {"N#1": "0.85 0.09 0.01", "N#2": "0.74 0.68 -0.01", "Si#3": "-0.20 -0.26 0.00", "Si#4": "-0.42 -0.17 0.00"}, "changes_of_bonds_with_those_moves": {"N#1–N#2": -0.58, "N#1–Si#3": -0.74, "N#1–Si#4": 1.02}, "direction_of_N#1's_move": "89° from the c axis", "isotopes_in_r²SCAN": [{"change": "¹⁵N in place of ¹⁴N at N#1", "wavenumber_cm⁻¹": 817, "shift_cm⁻¹": -7.1}, {"change": "¹⁵N in place of ¹⁴N at N#2", "wavenumber_cm⁻¹": 814, "shift_cm⁻¹": -9.6}], "by_method_cm⁻¹": {"r²SCAN": 824, "HSE06": 833, "PBEsol": 815, "RPBE": 814}, "methods'_range_as_%_of_their_mean": 2.3}], "light_atoms_in_r²SCAN": [{"atom": "N#1", "neighbours_Å": {"N#2": 1.316, "Si#3": 1.679, "Si#4": 1.82}, "principal_axes": [{"axis": "0.06 -1.00 0.01", "force_constant_eV/Å²": 74.6, "own_wavenumber_cm⁻¹": 1203, "quartiles_cm⁻¹": [680, 1540, 1540]}, {"axis": "-1.00 -0.06 -0.01", "force_constant_eV/Å²": 25.2, "own_wavenumber_cm⁻¹": 699, "quartiles_cm⁻¹": [550, 640, 820]}, {"axis": "-0.01 0.01 1.00", "force_constant_eV/Å²": 5.77, "own_wavenumber_cm⁻¹": 335, "quartiles_cm⁻¹": [240, 280, 360]}]}], "bonds_by_method_Å": {"N#1–N#2": {"r²SCAN": 1.316, "HSE06": 1.306, "PBEsol": 1.317, "RPBE": 1.326}}, "host_crystal": {"primitive_cell_Å": ["0.0000 0.0000 -2.9061", "3.8027 -6.5865 0.0000", "-7.6055 0.0000 0.0000"], "supercell_matrices": {"84 sites": [[2, 1, 0], [2, -1, -1], [-2, 0, -1]]}}, "run_times": ["r²SCAN relaxation, force constants and local modes, in VASP, in the small cell (85 atoms): 1,290 s on 16 vCPUs (AMD EPYC).", "HSE06 relaxation and displacements, in VASP, in the small cell (85 atoms): 1,186 s on 32 vCPUs (AMD EPYC).", "PBEsol relaxation and displacements, in VASP, in the small cell (85 atoms): 632 s on 16 vCPUs (AMD EPYC).", "RPBE relaxation and displacements, in VASP, in the small cell (85 atoms): 336 s on 16 vCPUs (AMD EPYC).", "r²SCAN single point at another spin, in VASP, in the small cell (85 atoms): 109 s on 16 vCPUs (AMD EPYC)."]}